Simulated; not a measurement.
{"material": "I4/mcm Ba₃TiS₅(001) on Cmcm Sr₃Sn₂O₇(100)", "family": "junctions of semiconductors and insulators", "design": {"substrate": "Sr3Sn2O7", "film": "Ba3TiS5", "fit": 1}, "method": "One abrupt interface between two stoichiometric slabs in vacuum, at 0 K, with the film strained to the substrate. Indices are on the axes of each space group's standard setting. Each crystal was relaxed beforehand in r²SCAN+rVV10 in VASP. The learned potential PET-MAD ranked its faces and endings, and with D3 chose the arrangement, and but for magnetic metals and some other magnets set the film's thinning and inner displacements and each slab's far face, which DFT holds as they are. r²SCAN+rVV10 in our DFT code (PAW, 480 eV, dipole correction) relaxed up to 6 Å on each side of the interface, and the same atoms of each slab alone, for up to three pairs of endings. The values are those of the pair with the highest work of separation less the cost of its two cuts, which is the potential's less what the bare slabs gain in DFT. Band edges are those of the unstrained bulk crystals in HSE06, plus any spin–orbit shift from r²SCAN in VASP, lined up by the atoms' potentials in each slab's middle, and followed to the interface along any field there.", "check_against_measurements": {"summary": "The valence offsets were compared with published measurements on 103 pairs, whatever face was measured, and the conduction offsets on 40, many of them derived from measured gaps. They were 0.91 and 0.93 eV off (root mean square). Half of the valence offsets were within 0.38 eV, but 19 missed by over 1 eV, and the worst by 3.9 eV. Sorted afterwards, those with a face that is said to be made neutral by a partly filled plane, or with a warning of a field, did no better than predicting no change, and those with a gap of over 6 eV were about 1.2 eV off. The work and the dipole are unchecked. About a fifth of the library was added after this comparison: most of its magnets, ordered alloys and semimetals, every crystal of over 24 atoms, and those with Pr, Nd or a noble gas.", "properties": {"valence offset": {"bar": "missed, with a mean error in a change of 0.92 eV, against a bar of 0.35 and 1.76 for predicting no change", "least_change_taken_as_resolved": "0.95 eV"}, "conduction offset": {"bar": "missed, with a mean error in a change of 0.70 eV, against a bar of 0.35 and 1.42 for predicting no change", "least_change_taken_as_resolved": "0.95 eV"}}}, "known_limit": "Our DFT code often warns that a k-mesh, which is shifted off Γ, lacks the crystal's symmetry. For 107 bulk crystals with that warning, the HSE06 gaps were within 0.1 eV of VASP's. Its effect on the slabs is untested.", "warnings": ["Nothing tests how far the two crystals would react in time, or whether this interface could be grown. Other faces, endings or oxygen contents can give very different values."], "caution": "Some of these results are doubtful; see the notes after them.", "substrate": {"formula": "Sr3Sn2O7", "space_group": "Cmcm", "lattice_lengths_A": [20.533, 5.791, 5.709], "face": "(100)", "cells_in_the_ending": 1, "outer_planes_before_relaxing": "Sr₂O₂, Sn₂O₂ at 1.9 Å, O₂ at 2.3 Å", "on_the_relaxed_bare_face": "each element's outermost atom lies at a depth of 0.0 Å for O, 0.2 Å for Sr and 2.0 Å for Sn", "hse06_gap_eV": 4.13, "r2scan_rvv10_gap_without_spin_orbit_coupling_eV": 3.16, "spin_orbit_coupling_included": true, "bare_ionisation_energy_eV": 5.35, "bare_electron_affinity_eV": 1.22}, "film": {"formula": "Ba3TiS5", "space_group": "I4/mcm", "lattice_lengths_A": [8.427, 8.427, 13.868], "face": "(001)", "cells_in_the_ending": 1, "outer_planes_before_relaxing": "Ba₂S, S₄ at 2.1 Å (the cut goes through a plane of Ba₄S₂, and leaves it partly filled, with Ba₂S)", "on_the_relaxed_bare_face": "each element's outermost atom lies at a depth of 0.0 Å for S, 1.2 Å for Ba and 4.6 Å for Ti", "note": "The lattice lengths are the unstrained crystal's, and the bare levels the strained film's.", "hse06_gap_eV": 2.2, "r2scan_rvv10_gap_without_spin_orbit_coupling_eV": 1.65, "spin_orbit_coupling_included": true, "bare_ionisation_energy_eV": 5.1, "bare_electron_affinity_eV": 2.9}, "fit": "1 cell of Ba₃TiS₅(001) on 2 of Sr₃Sn₂O₇(100), with [010] along [01-1], in 66.1 Å² and 150 atoms; the film is strained by −2.8% and −4.2% in the plane and +3.4% along its normal", "values": {"valence_offset_eV": 2.49, "conduction_offset_eV": 0.56, "work_of_separation_J_per_m2": 0.57, "shortest_distance_across_A": 2.63, "interface_dipole_eV": 2.24, "alignment": "staggered (type II), with the lower conduction edge in Sr₃Sn₂O₇ and the higher valence edge in Ba₃TiS₅"}, "standard_errors": {}, "definitions": {"valence_offset_eV": "The film's valence edge less the substrate's.", "conduction_offset_eV": "The film's conduction edge less the substrate's.", "work_of_separation_J_per_m2": "The energy to part the interface into two relaxed slabs, with the film still strained.", "shortest_distance_across_A": "The shortest distance between an atom of the substrate and one of the film.", "interface_dipole_eV": "How far joining raises the film's levels against the substrate's, from where a common vacuum level puts them."}, "search": ["the learned potential PET-MAD, with D3's dispersion, relaxed 32 placings, and has a work of separation of 0.61 J/m² for this one", "Sr₃Sn₂O₇ ends, before relaxing and in one cell of its face, in Sr₂O₂, Sn₂O₂ at 1.9 Å, O₂ at 2.3 Å", "Ba₃TiS₅ ends, before relaxing and in one cell of its face, in Ba₂S, S₄ at 2.1 Å (the cut goes through a plane of Ba₄S₂, and leaves it partly filled, with Ba₂S)"], "other_endings": [], "bonding": "shortest distance across 2.63 Å (Ba–O, the film's atom first); contacts within 1.17 times their covalent radii and 0.7 Å of both atoms' shortest: Ba–O 3.0 per nm² at 2.63–2.69 Å, S–Sr 1.5 per nm² at 2.86 Å", "structure": {"cell_A": [[5.709, 5.791, 0.0], [-5.709, 5.791, 0.0], [0.0, 0.0, 57.6]], "symbols": "O O Sr Sr O O Sn Sn O O Sr Sr O O O O Sn Sn O O Sr Sr O O O O Sr Sr O O Sn Sn O O Sr Sr O O O O Sn Sn O O Sr Sr O O O O Sr Sr O O Sn Sn O O Sr Sr O O O O Sn Sn O O Sr Sr O O O O Sr Sr O O Sn Sn O O Sr Sr O O O O Sn Sn O O Sr Sr O O Ba Ba S S S S S Ba Ba Ti Ti S S S S Ba Ba Ba Ba S S S S S S Ba Ba Ti Ti S S S S Ba Ba Ba Ba S S S S S S Ba Ba Ti Ti S S S S Ba Ba S", "substrate_atoms": 96, "positions_from_the_learned_potential_A": [[1.44, 1.78, 7.16], [-1.44, 9.8, 7.16], [1.43, 4.23, 7.38], [-1.44, 7.35, 7.38], [-2.86, 5.78, 8.92], [5.7, 5.8, 8.91], [-4.28, 7.23, 9.16], [4.28, 4.35, 9.16], [-2.85, 8.68, 9.48], [0.01, 2.9, 9.47], [-1.43, 7.26, 11.19], [1.43, 4.32, 11.19], [4.28, 4.74, 11.18], [-4.29, 6.84, 11.18], [2.85, 2.9, 12.9], [0.0, 2.9, 12.9], [4.28, 4.35, 13.2], [-4.28, 7.23, 13.2], [-2.85, 5.79, 13.44], [-0.0, 0.0, 13.44], [-1.43, 7.3, 15.01], [1.43, 4.28, 15.01], [-1.43, 9.82, 15.22], [1.43, 1.76, 15.22], [1.43, 4.65, 17.39], [-1.43, 6.93, 17.39], [-4.28, 7.18, 17.61], [4.28, 4.41, 17.61], [2.85, 2.9, 19.18], [0.0, 2.9, 19.18], [1.43, 4.34, 19.42], [-1.43, 7.24, 19.42], [-2.85, 5.79, 19.72], [-0.0, 0.0, 19.72], [-1.39, 10.17, 21.43], [-4.25, 7.25, 21.37], [-1.55, 7.65, 21.43], [1.37, 3.97, 21.46], [3.04, 5.59, 23.25], [0.19, 6.03, 23.09], [-1.46, 7.24, 23.4], [1.36, 4.38, 23.48], [2.65, 2.77, 23.73], [-0.24, 3.13, 23.77], [4.02, 4.25, 25.31], [-4.25, 7.1, 25.25], [-1.32, 6.91, 25.38], [1.4, 4.83, 25.51], [1.44, 7.57, 7.16], [-1.44, 4.01, 7.16], [1.43, 10.02, 7.38], [-1.44, 1.55, 7.38], [2.85, 5.78, 8.92], [-0.01, 5.8, 8.91], [1.43, 7.23, 9.16], [-1.43, 4.35, 9.16], [2.86, 8.68, 9.48], [0.01, 8.69, 9.47], [-1.43, 1.47, 11.19], [1.43, 10.12, 11.19], [-1.43, 4.74, 11.18], [1.42, 6.84, 11.18], [-2.85, 2.9, 12.9], [-0.0, 8.69, 12.9], [-1.43, 4.35, 13.2], [1.43, 7.23, 13.2], [2.85, 5.79, 13.44], [0.0, 5.79, 13.44], [-1.43, 1.51, 15.01], [1.43, 10.07, 15.01], [-1.43, 4.03, 15.22], [1.43, 7.55, 15.22], [-4.28, 4.65, 17.39], [4.28, 6.93, 17.39], [1.43, 7.18, 17.61], [-1.43, 4.41, 17.61], [-2.85, 2.9, 19.18], [0.0, 8.69, 19.18], [1.43, 10.13, 19.42], [-1.43, 1.45, 19.42], [2.85, 5.79, 19.72], [-0.0, 5.79, 19.72], [-1.38, 4.33, 21.42], [1.54, 7.24, 21.39], [-1.48, 1.81, 21.47], [1.39, 9.75, 21.44], [-2.69, 5.6, 23.21], [0.2, 0.22, 23.16], [4.28, 7.23, 23.53], [1.37, 10.14, 23.44], [2.66, 8.5, 23.71], [-0.24, 8.9, 23.64], [-1.71, 4.47, 25.29], [1.17, 7.29, 25.19], [4.41, 6.84, 25.58], [-4.27, 4.58, 25.47], [3.51, 4.39, 49.22], [-0.72, 3.37, 49.16], [1.69, 2.61, 50.44], [1.1, 4.82, 47.14], [4.73, 6.69, 47.21], [-2.53, 4.85, 47.0], [-0.75, 8.83, 46.95], [-3.56, 7.78, 45.47], [2.1, 7.84, 45.43], [-0.77, 10.73, 45.76], [-0.7, 4.9, 45.74], [3.24, 4.92, 44.29], [-0.71, 3.16, 44.3], [-4.75, 4.97, 44.31], [-0.72, 6.62, 44.27], [-2.55, 4.92, 42.12], [1.07, 4.91, 42.12], [-0.75, 8.87, 42.12], [-0.74, 0.97, 42.12], [2.11, 7.81, 42.12], [-3.6, 7.81, 42.13], [-4.71, 4.92, 39.93], [-0.75, 6.68, 39.93], [3.22, 4.92, 39.93], [-0.73, 3.16, 39.93], [2.11, 7.81, 38.54], [-3.6, 7.81, 38.53], [-0.74, 4.92, 38.54], [-0.74, 10.71, 38.53], [-2.49, 4.92, 37.14], [-0.74, 8.95, 37.14], [1.0, 4.92, 37.14], [-0.74, 0.89, 37.14], [3.16, 4.92, 34.95], [-4.64, 4.91, 34.95], [-0.75, 3.08, 34.95], [-0.74, 6.76, 34.95], [-3.6, 7.81, 34.95], [2.11, 7.81, 34.96], [1.0, 4.8, 32.75], [-0.68, 0.89, 32.8], [-2.45, 4.97, 32.82], [-0.81, 8.98, 32.81], [-3.52, 7.79, 31.29], [2.09, 7.83, 31.65], [-0.72, 10.72, 31.39], [-0.76, 4.9, 31.33], [3.22, 5.19, 29.99], [-0.96, 3.16, 29.87], [-4.62, 4.84, 30.12], [-0.56, 6.73, 30.09], [0.96, 4.8, 28.05], [-0.46, 0.73, 28.08], [-3.58, 7.95, 27.94]], "relaxed_positions_A": [[1.44, 1.78, 7.16], [-1.44, 9.8, 7.16], [1.43, 4.23, 7.38], [-1.44, 7.35, 7.38], [-2.86, 5.78, 8.92], [5.7, 5.8, 8.91], [-4.28, 7.23, 9.16], [4.28, 4.35, 9.16], [-2.85, 8.68, 9.48], [0.01, 2.9, 9.47], [-1.43, 7.26, 11.19], [1.43, 4.32, 11.19], [4.28, 4.74, 11.18], [-4.29, 6.84, 11.18], [2.85, 2.9, 12.9], [0.0, 2.9, 12.9], [4.28, 4.35, 13.2], [-4.28, 7.23, 13.2], [-2.85, 5.79, 13.44], [0.0, 0.0, 13.44], [-1.43, 7.3, 15.01], [1.43, 4.28, 15.01], [-1.43, 9.82, 15.22], [1.43, 1.76, 15.22], [1.43, 4.65, 17.39], [-1.43, 6.93, 17.39], [-4.28, 7.18, 17.61], [4.28, 4.41, 17.61], [2.85, 2.9, 19.18], [0.0, 2.9, 19.18], [1.43, 4.34, 19.42], [-1.43, 7.24, 19.42], [-2.85, 5.79, 19.72], [0.0, 0.0, 19.72], [-1.39, 10.17, 21.44], [-4.25, 7.25, 21.4], [-1.55, 7.65, 21.42], [1.37, 3.97, 21.45], [3.04, 5.58, 23.23], [0.17, 6.02, 23.07], [-1.46, 7.24, 23.39], [1.36, 4.38, 23.48], [2.63, 2.76, 23.7], [-0.26, 3.13, 23.75], [3.98, 4.21, 25.36], [-4.26, 7.08, 25.25], [-1.32, 6.91, 25.36], [1.39, 4.85, 25.49], [1.44, 7.57, 7.16], [-1.44, 4.01, 7.16], [1.43, 10.02, 7.38], [-1.44, 1.55, 7.38], [2.85, 5.78, 8.92], [-0.01, 5.8, 8.91], [1.43, 7.23, 9.16], [-1.43, 4.35, 9.16], [2.86, 8.68, 9.48], [0.01, 8.69, 9.47], [-1.43, 1.47, 11.19], [1.43, 10.12, 11.19], [-1.43, 4.74, 11.18], [1.42, 6.84, 11.18], [-2.85, 2.9, 12.9], [0.0, 8.69, 12.9], [-1.43, 4.35, 13.2], [1.43, 7.23, 13.2], [2.85, 5.79, 13.44], [0.0, 5.79, 13.44], [-1.43, 1.51, 15.01], [1.43, 10.07, 15.01], [-1.43, 4.03, 15.22], [1.43, 7.55, 15.22], [-4.28, 4.65, 17.39], [4.28, 6.93, 17.39], [1.43, 7.18, 17.61], [-1.43, 4.41, 17.61], [-2.85, 2.9, 19.18], [0.0, 8.69, 19.18], [1.43, 10.13, 19.42], [-1.43, 1.45, 19.42], [2.85, 5.79, 19.72], [0.0, 5.79, 19.72], [-1.37, 4.33, 21.43], [1.55, 7.23, 21.41], [-1.47, 1.8, 21.46], [1.39, 9.75, 21.44], [-2.71, 5.6, 23.2], [0.19, 0.21, 23.14], [4.27, 7.21, 23.54], [1.37, 10.13, 23.44], [2.64, 8.47, 23.68], [-0.26, 8.91, 23.64], [-1.7, 4.47, 25.3], [1.15, 7.32, 25.25], [4.4, 6.82, 25.57], [-4.25, 4.56, 25.46], [3.53, 4.39, 49.24], [-0.7, 3.38, 49.18], [1.71, 2.61, 50.46], [1.12, 4.83, 47.15], [4.75, 6.7, 47.22], [-2.51, 4.86, 47.02], [-0.73, 8.84, 46.97], [-3.54, 7.79, 45.49], [2.13, 7.85, 45.45], [-0.75, 10.74, 45.78], [-0.68, 4.91, 45.76], [3.26, 4.93, 44.3], [-0.68, 3.17, 44.32], [-4.73, 4.98, 44.33], [-0.7, 6.63, 44.29], [-2.53, 4.93, 42.14], [1.09, 4.92, 42.14], [-0.73, 8.88, 42.14], [-0.72, 0.98, 42.14], [2.13, 7.82, 42.14], [-3.57, 7.82, 42.14], [-4.68, 4.93, 39.95], [-0.73, 6.69, 39.95], [3.24, 4.93, 39.95], [-0.71, 3.17, 39.94], [2.13, 7.82, 38.56], [-3.57, 7.82, 38.55], [-0.72, 4.93, 38.56], [-0.72, 10.72, 38.55], [-2.47, 4.93, 37.16], [-0.72, 8.96, 37.16], [1.02, 4.93, 37.16], [-0.72, 0.9, 37.16], [3.18, 4.93, 34.97], [-4.62, 4.92, 34.97], [-0.73, 3.09, 34.97], [-0.72, 6.77, 34.97], [-3.58, 7.82, 34.97], [2.13, 7.82, 34.98], [1.01, 4.82, 32.74], [-0.65, 0.9, 32.78], [-2.43, 4.99, 32.82], [-0.79, 8.99, 32.81], [-3.51, 7.78, 31.34], [2.11, 7.84, 31.7], [-0.7, 10.72, 31.39], [-0.74, 4.93, 31.34], [3.23, 5.22, 29.99], [-0.92, 3.15, 29.9], [-4.6, 4.84, 30.11], [-0.54, 6.74, 30.08], [0.97, 4.82, 28.08], [-0.43, 0.74, 28.09], [-3.55, 7.99, 27.87]], "largest_force_eV_per_A": 0.043}, "notes_on_the_results": {"warnings": ["Ba₃TiS₅'s bare levels, and so the dipole, are those of its partly filled plane, and may be far from a real surface's. So may the line-up, where the crystals hardly bond.", "Alone, the slab of Ba₃TiS₅ has rearranged, moving an atom of S by 1.4 Å. Its bare levels are that slab's, and the work is measured against it."]}, "run_times": ["structure search with the learned potential PET-MAD and D3 (150 atoms): 321 s on 16 vCPUs (Intel Xeon).", "r²SCAN+rVV10 potentials and edges of a bulk crystal in our DFT code, 2 runs (18 to 24 atoms): 9 to 11 s each on 16 vCPUs (AMD EPYC).", "HSE06 band edges of a bulk crystal in our DFT code (24 atoms): 8 s on 60 vCPUs (AMD EPYC).", "HSE06 band edges of a bulk crystal in our DFT code (18 atoms): 25 s on 16 vCPUs (Intel Xeon).", "r²SCAN+rVV10 relaxation of a slab in our DFT code, 3 runs (54 to 150 atoms): 51 to 718 s each on 16 vCPUs (Intel Xeon).", "r²SCAN+rVV10 single point of a slab in our DFT code, 3 runs (54 to 150 atoms): 83 to 722 s each on 16 vCPUs (Intel Xeon)."]}